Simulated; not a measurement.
{"formula": "Gd7YO12", "space_group": "I2_12_12_1", "property": "pair of antisites", "of": {"defect": "Gd and Y on each other's sites", "charge": 0}, "method": {"name": "r²SCAN supercell, relaxed in a fixed cell", "program": "dft", "known_error": "It wasn't checked against measurement; in our tests larger cells changed it by up to 0.52 eV, and may change it by more where the two atoms aren't neighbours or leave their sites."}, "notes": ["Two nearby atoms of unlike elements, from among Gd and Y, were exchanged in a ferrimagnetic supercell of 80 atoms that repeats every 10.8 Å, and all atoms were relaxed in the fixed cell.", "Only the neutral defect was calculated, though in a crystal with a gap a charged one may cost less.", "An element's sites are numbered in the order in which the structure lists them.", "The remaining notes are on the crystal's structure and ground state.", "The gap in r²SCAN is typically 20 to 30% too narrow, by our tests.", "r²SCAN can choose the wrong magnetic order, or give one to a crystal that really has none."], "caution": "The crystal's structure or ground state is in some doubt; see the notes after the results.", "values": {"energy_to_exchange_two_nearby_atoms_eV": -0.03}, "structure": {"cell": {"a": 10.778, "b": 10.773, "c": 10.782}, "sites": [["Gd", "4a", 0.2183, 0, 0.25], ["Gd", "4a", 0.7194, 0, 0.25], ["Gd", "4b", 0.25, 0.7814, 0], ["Gd", "4c", 0, 0.25, 0.2177], ["Gd", "4c", 0, 0.25, 0.7192], ["Gd", "8d", 0.0003, 0.0013, 0.9992], ["Y", "4b", 0.25, 0.2821, 0], ["O", "8d", 0.0988, 0.1401, 0.3707], ["O", "8d", 0.1013, 0.3574, 0.8716], ["O", "8d", 0.1293, 0.0992, 0.6412], ["O", "8d", 0.1298, 0.4003, 0.1392], ["O", "8d", 0.1407, 0.3711, 0.5994], ["O", "8d", 0.1423, 0.131, 0.098]], "relaxed_in": "r²SCAN", "starting_structure": "a guess, made by putting other elements into another crystal's structure, and relaxing or resizing it with learned potentials"}, "ground_state": {"method": "r²SCAN", "program": "dft", "energy_above_hull_meV_per_atom": 1, "magnetic_order": "ferrimagnetic", "kind_of_order_is_decided_in_this_method": false}, "notes_on_the_results": {"notes": ["The cheapest pair is Gd6–Y (3.57 Å), whose exchange takes −0.03 eV. Since that is below zero, the crystal is lower with some atoms exchanged than in this order.", "The mean distance to the atoms that were nearest to each site goes from 2.32 to 2.29 Å with Y on Gd6's site (6 O) and from 2.30 to 2.32 Å with Gd on Y's site (6 O).", "The exchanged atoms' moments: Gd +6.9 μB, against +6.9 on its own site. Each is counted in a sphere whose size follows the atom's shortest bond, so part of a change can come from that. The crystal's gap in r²SCAN is 3.96 eV, and the swap leaves no level deep in it, and no free electrons or holes.", "A learned potential (PET-OMat) gave DFT its first guesses, and found no other low minimum by pushing the atoms around this pair, leaving aside any in which it goes back. Also relaxed: Gd6–Y (4.05 Å), at the same energy; Gd1–Y (4.08 Å), 0.03 eV higher; Gd5–Y (4.07 Å), 0.03 eV higher; Gd2–Y (3.59 Å), 0.03 eV higher; Gd4–Y (3.59 Å), 0.03 eV higher; Gd3–Y (5.38 Å), 0.04 eV higher; another Gd3–Y (5.38 Å), 0.04 eV higher; Gd3–Y (5.43 Å), 0.04 eV higher.", "The remaining notes are on the crystal's structure and ground state.", "The magnetic order is undecided, since the lowest states are too close to rank with confidence."]}, "run_times": {"this_property": ["The learned potential PET-OMat, relaxations of a supercell with an antisite pair (80 atoms, 9 defect positions): 41 s on 16 vCPUs (Intel Xeon).", "r²SCAN relaxation in a fixed cell, 9 runs (80 atoms, 4 k-points, spin-polarised, 4 steps): 43 to 61 s each on 16 vCPUs (AMD EPYC), summing to 7.9 min.", "r²SCAN single point, 17 runs (spin-polarised): from 31 s (80 atoms, 4 k-points) to 4.2 min (80 atoms, 3×3×3 k-mesh) on 16 vCPUs (AMD EPYC), summing to 33 min.", "r²SCAN single point (40 atoms, 2×2×2 k-mesh, spin-polarised): 34 s on 4 vCPUs (AMD EPYC).", "Together these used 11 vCPU-hours.", "Its runs, timed or not, include those on the perfect crystal."]}}